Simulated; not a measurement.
{"material": "Pnma TiSi(110) on P6₃/mmc MgMoN₂(0001)", "family": "metals on semiconductors and insulators", "design": {"substrate": "MgMoN2", "film": "TiSi", "fit": 1}, "method": "One abrupt interface between two stoichiometric slabs in vacuum, at 0 K, with the film strained to the substrate. Indices are on the axes of each space group's standard setting. Each crystal was relaxed beforehand in r²SCAN+rVV10 in VASP. The learned potential PET-MAD ranked its faces and endings, and with D3 chose the arrangement, and but for magnetic metals and some other magnets set the film's thinning and inner displacements and each slab's far face, which DFT holds as they are. r²SCAN+rVV10 in our DFT code (PAW, 480 eV, dipole correction) relaxed up to 6 Å on each side of the interface, and the same atoms of each slab alone, for up to three pairs of endings. The values are those of the pair with the highest work of separation less the cost of its two cuts, which is the potential's less what the bare slabs gain in DFT. Band edges are those of the unstrained bulk crystals in HSE06, plus any spin–orbit shift from r²SCAN in VASP, lined up by the atoms' potentials in each slab's middle, and followed to the interface along any field there.", "check_against_measurements": {"summary": "The barriers were compared with published measurements on 249 pairs, whatever face was measured and with a pair's two barriers related by its measured gap, and were 0.45 eV off for electrons and 0.53 for holes (root mean square), with the largest misses on wide gaps. Their differences between two substrates under one metal beat predicting none, though for electrons only narrowly without the gaps of over 5 eV, but those between two metals on one substrate didn't: they were 0.44 eV off against 0.38, though 70% of those measured at 0.2 eV or more had the right sign. The works were compared with those of 62 pairs, mostly from liquid drops on ceramics or glass and then raised by 28% (the median by which the solid metals' calculated surface energies exceed their liquids' measured surface tensions), and were 0.76 J/m² too high on average, most of all on nitrides, SiC and diamond, and their differences were worse than predicting none (1.04 against 0.54 J/m²). The dipole is unchecked. Where two metals' barriers were calculated to differ by 0.65 eV or more, the measured difference was typically a third of that, so a ranking of metals is the calculation's, and may not hold in real contacts. The 25 electron barriers that were calculated at 0.6 eV or less, with 1.5 eV or more for holes, were 0.5 eV too low on average. About a fifth of the library was added after this comparison: most of its magnets, ordered alloys and semimetals, every crystal of over 24 atoms, and those with Pr, Nd or a noble gas. Eleven electron barriers with those metals, seven of them Cr's, were then 0.77 eV off, or 0.43 without Cr on BN, which was 2.2 eV too low. Three more were stopped unfinished.", "properties": {"electron barrier": {"bar": "missed, with an error in a change of substrate of 0.63 eV, against a bar of 0.40 and 1.31 for predicting no change", "least_change_taken_as_resolved": "0.65 eV"}, "hole barrier": {"bar": "missed, with an error in a change of substrate of 0.80 eV, against a bar of 0.40 and 1.71 for predicting no change", "least_change_taken_as_resolved": "0.8 eV"}}, "failed": {"a barrier's change between two metals on one substrate": "an error of 0.44 eV, against a bar of 0.40 and 0.38 for predicting no change", "work of separation": "an error in a change of 1.04 J/m², against a bar of 0.45 and 0.54 for predicting no change"}}, "known_limit": "Against measurements of liquid metals on crystals with a gap, this method's works of separation did worse than predicting no change. They are those of ideal, clean faces, and can be many times the measured ones, above all on diamond, SiC and nitrides.", "warnings": ["Nothing tests how far the two crystals would react in time, or whether this interface could be grown. Other faces, endings or oxygen contents can give very different values."], "caution": "Some of these results are doubtful; see the notes after them.", "substrate": {"formula": "MgMoN2", "space_group": "P6_3/mmc", "lattice_lengths_A": [2.906, 2.906, 10.504], "face": "(0001)", "cells_in_the_ending": 2, "outer_planes_before_relaxing": "Mg, N₂ at 1.3 Å, Mo₂ at 2.6 Å", "on_the_relaxed_bare_face": "each element's outermost atom lies at a depth of 0.0 Å for Mg, 1.1 Å for N and 2.4 Å for Mo", "hse06_gap_eV": 1.28, "r2scan_rvv10_gap_without_spin_orbit_coupling_eV": 0.87, "spin_orbit_coupling_included": true, "bare_ionisation_energy_eV": 3.24, "bare_electron_affinity_eV": 1.96}, "film": {"formula": "TiSi", "space_group": "Pnma", "lattice_lengths_A": [6.5, 3.627, 4.988], "face": "(110)", "cells_in_the_ending": 1, "outer_planes_before_relaxing": "Ti, Si₂ at 0.6 Å, Ti at 1.1 Å, Ti at 1.6 Å", "on_the_relaxed_bare_face": "each element's outermost atom lies at a depth of 0.0 Å for Ti and 0.1 Å for Si", "note": "The lattice lengths are the unstrained crystal's, and the bare levels the strained film's.", "bare_work_function_eV": 4.1}, "fit": "2 cells of TiSi(110) on 10 of MgMoN₂(0001), with [001] along [1-100], in 73.1 Å² and 264 atoms; the film is strained by +0.9% and −2.4% in the plane and +0.4% along its normal", "values": {"electron_barrier_eV": 1.45, "hole_barrier_eV": -0.17, "work_of_separation_J_per_m2": 1.6, "shortest_distance_across_A": 2.44, "interface_dipole_eV": 0.68}, "standard_errors": {"electron_barrier_eV": 0.2, "hole_barrier_eV": 0.2, "interface_dipole_eV": 0.2}, "definitions": {"electron_barrier_eV": "The substrate's conduction edge less the Fermi level.", "hole_barrier_eV": "The Fermi level less the substrate's valence edge.", "work_of_separation_J_per_m2": "The energy to part the interface into two relaxed slabs, with the film still strained.", "shortest_distance_across_A": "The shortest distance between an atom of the substrate and one of the film.", "interface_dipole_eV": "How far joining raises the film's levels against the substrate's, from where a common vacuum level puts them.", "standard_errors": "Rough allowances for tied endings, a field in a slab, charge in r²SCAN's bands or a semimetal's gap on the k-mesh. They aren't statistical, and leave out the method's own error."}, "search": ["the learned potential PET-MAD, with D3's dispersion, relaxed 32 placings of 2 pairs of endings, and has a work of separation of 2.10 J/m² for this one", "MgMoN₂(0001) is made neutral by a partly filled outer plane, and ends, before relaxing and in 2 cells of its face, in Mg, N₂ at 1.3 Å, Mo₂ at 2.6 Å", "TiSi ends, before relaxing and in one cell of its face, in Ti, Si₂ at 0.6 Å, Ti at 1.1 Å, Ti at 1.6 Å"], "other_endings": ["in the same DFT with TiSi ending in Si, Ti at 0.4 Å, Ti at 0.9 Å, Si₂ at 1.4 Å (the cut goes through a plane of Si₂, and leaves it partly filled, with Si), which ranks 0.41 J/m² behind: electron barrier 1.47 eV, hole barrier −0.19 eV, dipole +0.93 eV and work of separation 1.26 J/m², with a bare work function of 4.36 eV for TiSi and Si–Mg nearest across (its joined cell's furthest atom, of Si, moved 0.65 Å; less sure, for charge in r²SCAN's own bands, a negative barrier and states deep in a bare slab's gap)"], "bonding": "shortest distance across 2.44 Å (Si–Mg, the film's atom first); contacts within 1.17 times their covalent radii and 0.7 Å of both atoms' shortest: Si–Mg 6.8 per nm² at 2.44–2.89 Å, Ti–N 1.4 per nm² at 2.62 Å, Ti–Mg 8.2 per nm² at 2.80–3.39 Å", "structure": {"cell_A": [[0.0, 5.034, 0.0], [-14.531, 0.0, 0.0], [0.0, 0.0, 53.76]], "symbols": "Mg N N Mo Mo N N Mg Mg N N Mo Mo N N Mg Mg N N Mo Mo N N Mg Mg N N Mo Mo N N Mg Mg N N Mo Mo N N Mg Mg N N Mo Mo N N Mg Mg N N Mo Mo N N Mg Mg N N Mo Mo N N Mg Mg N N Mo Mo N N Mg Mg N N Mo Mo N N Mg Mg N N Mo Mo N N Mg Mg N N Mo Mo N N Mg Mg N N Mo Mo N N Mg Mg N N Mo Mo N N Mg Mg N N Mo Mo N N Mg Mg N N Mo Mo N N Mg Mg N N Mo Mo N N Mg Mg N N Mo Mo N N Mg Mg N N Mo Mo N N Mg Mg N N Mo Mo N N Mg Mg N N Mo Mo N N Mg Mg N N Mo Mo N N Mg Mg N N Mo Mo N N Mg Mg N N Mo Mo N N Mg Mg N N Mo Mo N N Mg Ti Si Si Ti Ti Si Si Ti Ti Si Si Ti Ti Si Si Ti Ti Si Si Ti Ti Si Si Ti Ti Si Si Ti Ti Si Si Ti Ti Si Si Ti Ti Si Si Ti Ti Si Si Ti Ti Si Si Ti Ti Si Si Ti Ti Si Si Ti Ti Si Si Ti Ti Si Si Ti", "substrate_atoms": 200, "positions_from_the_learned_potential_A": [[-11.62, 0.04, 7.22], [-10.17, 4.21, 8.39], [-11.62, 1.66, 8.46], [-10.17, 0.85, 9.7], [-11.62, 3.34, 9.63], [-10.17, 4.18, 10.94], [-11.62, 1.69, 10.98], [-11.62, 5.03, 12.27], [-10.17, 2.52, 12.28], [-10.17, 0.84, 13.62], [-11.63, 3.36, 13.62], [-10.17, 4.19, 14.91], [-11.63, 1.68, 14.91], [-10.17, 0.84, 16.2], [-11.63, 3.36, 16.2], [-11.63, -0.0, 17.53], [-10.17, 2.52, 17.53], [-10.17, 4.19, 18.87], [-11.63, 1.68, 18.87], [-10.17, 0.84, 20.16], [-11.63, 3.36, 20.16], [-10.17, 4.19, 21.45], [-11.63, 1.68, 21.45], [-11.63, -0.0, 22.79], [-10.17, 2.52, 22.79], [-10.17, 0.84, 24.12], [-11.63, 3.36, 24.12], [-10.17, 4.19, 25.41], [-11.63, 1.68, 25.41], [-10.17, 0.84, 26.7], [-11.63, 3.36, 26.7], [-11.63, 0.0, 28.03], [-10.18, 2.51, 28.03], [-10.18, 4.21, 29.32], [-11.64, 1.67, 29.36], [-10.17, 0.83, 30.65], [-11.63, 3.37, 30.61], [-10.18, 4.21, 31.85], [-11.61, 1.69, 31.88], [-10.1, 2.57, 32.99], [-8.71, 0.04, 7.22], [-7.26, 4.21, 8.39], [-8.72, 1.66, 8.46], [-7.26, 0.85, 9.7], [-8.72, 3.34, 9.63], [-7.26, 4.18, 10.94], [-8.72, 1.69, 10.98], [-8.72, 5.03, 12.27], [-7.26, 2.52, 12.28], [-7.27, 0.84, 13.62], [-8.72, 3.36, 13.62], [-7.27, 4.19, 14.91], [-8.72, 1.68, 14.91], [-7.27, 0.84, 16.2], [-8.72, 3.36, 16.2], [-8.72, -0.0, 17.53], [-7.27, 2.52, 17.53], [-7.27, 4.19, 18.87], [-8.72, 1.68, 18.87], [-7.27, 0.84, 20.16], [-8.72, 3.36, 20.16], [-7.27, 4.19, 21.45], [-8.72, 1.68, 21.45], [-8.72, -0.0, 22.79], [-7.27, 2.52, 22.79], [-7.27, 0.84, 24.12], [-8.72, 3.36, 24.12], [-7.27, 4.19, 25.41], [-8.72, 1.68, 25.41], [-7.27, 0.84, 26.7], [-8.72, 3.36, 26.7], [-8.72, 0.0, 28.02], [-7.26, 2.51, 28.03], [-7.26, 4.21, 29.32], [-8.72, 1.67, 29.35], [-7.27, 0.82, 30.65], [-8.72, 3.37, 30.59], [-7.29, 4.17, 31.83], [-8.69, 1.69, 31.88], [-7.29, 2.54, 33.17], [-5.81, 0.04, 7.22], [-4.36, 4.21, 8.39], [-5.81, 1.66, 8.46], [-4.36, 0.85, 9.7], [-5.81, 3.34, 9.63], [-4.36, 4.18, 10.94], [-5.81, 1.69, 10.98], [-5.81, 5.03, 12.27], [-4.36, 2.52, 12.28], [-4.36, 0.84, 13.62], [-5.81, 3.36, 13.62], [-4.36, 4.19, 14.91], [-5.81, 1.68, 14.91], [-4.36, 0.84, 16.2], [-5.81, 3.36, 16.2], [-5.81, -0.0, 17.53], [-4.36, 2.52, 17.53], [-4.36, 4.19, 18.87], [-5.81, 1.68, 18.87], [-4.36, 0.84, 20.16], [-5.81, 3.36, 20.16], [-4.36, 4.19, 21.45], [-5.81, 1.68, 21.45], [-5.81, -0.0, 22.79], [-4.36, 2.52, 22.79], [-4.36, 0.84, 24.12], [-5.81, 3.36, 24.12], [-4.36, 4.19, 25.41], [-5.81, 1.68, 25.41], [-4.36, 0.84, 26.7], [-5.81, 3.36, 26.7], [-5.81, 0.0, 28.03], [-4.36, 2.51, 28.05], [-4.35, 4.2, 29.38], [-5.81, 1.67, 29.36], [-4.37, 0.83, 30.68], [-5.83, 3.37, 30.63], [-4.37, 4.21, 31.99], [-5.88, 1.68, 31.87], [-4.45, 2.42, 32.99], [-2.9, 0.04, 7.22], [-1.45, 4.21, 8.39], [-2.9, 1.66, 8.46], [-1.45, 0.85, 9.7], [-2.91, 3.34, 9.63], [-1.45, 4.18, 10.94], [-2.91, 1.69, 10.98], [-2.9, 5.03, 12.27], [-1.45, 2.52, 12.28], [-1.45, 0.84, 13.62], [-2.91, 3.36, 13.62], [-1.45, 4.19, 14.91], [-2.91, 1.68, 14.91], [-1.45, 0.84, 16.2], [-2.91, 3.36, 16.2], [-2.91, -0.0, 17.53], [-1.45, 2.52, 17.53], [-1.45, 4.19, 18.87], [-2.91, 1.68, 18.87], [-1.45, 0.84, 20.16], [-2.91, 3.36, 20.16], [-1.45, 4.19, 21.45], [-2.91, 1.68, 21.45], [-2.91, -0.0, 22.79], [-1.45, 2.52, 22.79], [-1.45, 0.84, 24.12], [-2.91, 3.36, 24.12], [-1.45, 4.19, 25.41], [-2.91, 1.68, 25.41], [-1.45, 0.84, 26.7], [-2.91, 3.36, 26.7], [-2.9, 0.0, 28.05], [-1.45, 2.52, 28.05], [-1.45, 4.21, 29.37], [-2.9, 1.67, 29.39], [-1.46, 0.82, 30.71], [-2.9, 3.37, 30.67], [-1.45, 4.17, 31.9], [-2.88, 1.7, 31.92], [-1.45, 2.6, 33.3], [-14.53, 0.04, 7.22], [-13.08, 4.21, 8.39], [-14.53, 1.66, 8.46], [-13.08, 0.85, 9.7], [-14.53, 3.34, 9.63], [-13.08, 4.18, 10.94], [-14.53, 1.69, 10.98], [-14.53, 5.03, 12.27], [-13.08, 2.52, 12.28], [-13.08, 0.84, 13.62], [0.0, 3.36, 13.62], [-13.08, 4.19, 14.91], [-14.53, 1.68, 14.91], [-13.08, 0.84, 16.2], [0.0, 3.36, 16.2], [0.0, 0.0, 17.53], [-13.08, 2.52, 17.53], [-13.08, 4.19, 18.87], [-14.53, 1.68, 18.87], [-13.08, 0.84, 20.16], [0.0, 3.36, 20.16], [-13.08, 4.19, 21.45], [-14.53, 1.68, 21.45], [0.0, 0.0, 22.79], [-13.08, 2.52, 22.79], [-13.08, 0.84, 24.12], [0.0, 3.36, 24.12], [-13.08, 4.19, 25.41], [-14.53, 1.68, 25.41], [-13.08, 0.84, 26.7], [0.0, 3.36, 26.7], [-0.0, 0.01, 28.05], [-13.09, 2.51, 28.04], [-13.09, 4.21, 29.36], [-0.01, 1.67, 29.4], [-13.08, 0.83, 30.68], [-0.0, 3.37, 30.66], [-13.04, 4.18, 31.91], [-0.02, 1.72, 31.94], [-13.05, 2.46, 33.13], [-1.31, 0.82, 46.54], [-2.05, 3.34, 46.48], [-6.11, 0.99, 46.27], [-14.12, 3.42, 45.61], [-4.05, 2.15, 45.16], [-4.69, 4.62, 45.02], [-1.64, 2.11, 44.48], [-2.33, 4.68, 44.11], [-14.08, 0.92, 43.67], [-0.26, 3.53, 43.21], [-4.41, 0.96, 42.96], [-5.11, 3.43, 42.57], [-2.35, 2.15, 42.04], [-3.05, 4.58, 41.65], [-14.45, 2.07, 41.39], [-0.63, 4.66, 40.97], [-5.1, 0.92, 40.49], [-5.83, 3.52, 40.09], [-2.69, 1.01, 39.82], [-3.4, 3.44, 39.4], [-0.62, 2.15, 38.91], [-1.32, 4.63, 38.54], [-5.48, 2.06, 38.24], [-6.2, 4.66, 37.79], [-3.41, 0.88, 37.42], [-4.12, 3.51, 36.94], [-1.08, 0.96, 36.49], [-1.66, 3.44, 36.38], [-6.07, 2.11, 35.83], [-14.23, 4.59, 35.18], [-3.46, 2.08, 35.2], [-4.37, 4.69, 34.69], [-8.58, 0.82, 46.54], [-9.32, 3.34, 46.48], [-13.38, 0.99, 46.27], [-6.85, 3.42, 45.61], [-11.32, 2.15, 45.16], [-11.95, 4.62, 45.02], [-8.9, 2.11, 44.48], [-9.59, 4.68, 44.11], [-6.81, 0.92, 43.67], [-7.52, 3.53, 43.21], [-11.68, 0.96, 42.96], [-12.38, 3.43, 42.57], [-9.61, 2.15, 42.04], [-10.31, 4.58, 41.65], [-7.18, 2.07, 41.39], [-7.9, 4.66, 40.97], [-12.37, 0.92, 40.49], [-13.08, 3.52, 40.1], [-9.95, 0.99, 39.79], [-10.66, 3.43, 39.39], [-7.89, 2.14, 38.87], [-8.59, 4.61, 38.46], [-12.73, 2.07, 38.27], [-13.48, 4.68, 37.81], [-10.66, 0.92, 37.35], [-11.39, 3.55, 36.94], [-8.28, 0.95, 36.4], [-8.94, 3.42, 36.21], [-13.5, 2.16, 35.93], [-6.82, 4.56, 35.15], [-11.08, 2.12, 35.15], [-11.81, 4.71, 34.7]], "relaxed_positions_A": [[-11.62, 0.04, 7.22], [-10.17, 4.21, 8.39], [-11.62, 1.66, 8.46], [-10.17, 0.85, 9.7], [-11.62, 3.34, 9.63], [-10.17, 4.18, 10.94], [-11.62, 1.69, 10.98], [-11.62, 5.03, 12.27], [-10.17, 2.52, 12.28], [-10.17, 0.84, 13.62], [-11.63, 3.36, 13.62], [-10.17, 4.19, 14.91], [-11.63, 1.68, 14.91], [-10.17, 0.84, 16.2], [-11.63, 3.36, 16.2], [-11.63, 0.0, 17.53], [-10.17, 2.52, 17.53], [-10.17, 4.19, 18.87], [-11.63, 1.68, 18.87], [-10.17, 0.84, 20.16], [-11.63, 3.36, 20.16], [-10.17, 4.19, 21.45], [-11.63, 1.68, 21.45], [-11.63, 0.0, 22.79], [-10.17, 2.52, 22.79], [-10.17, 0.84, 24.12], [-11.63, 3.36, 24.12], [-10.17, 4.19, 25.41], [-11.63, 1.68, 25.41], [-10.17, 0.84, 26.7], [-11.63, 3.36, 26.7], [-11.63, 0.0, 28.05], [-10.17, 2.51, 28.05], [-10.17, 4.2, 29.34], [-11.63, 1.66, 29.37], [-10.16, 0.82, 30.66], [-11.62, 3.36, 30.62], [-10.17, 4.2, 31.86], [-11.6, 1.67, 31.9], [-10.1, 2.55, 32.97], [-8.71, 0.04, 7.22], [-7.26, 4.21, 8.39], [-8.72, 1.66, 8.46], [-7.26, 0.85, 9.7], [-8.72, 3.34, 9.63], [-7.26, 4.18, 10.94], [-8.72, 1.69, 10.98], [-8.72, 5.03, 12.27], [-7.26, 2.52, 12.28], [-7.27, 0.84, 13.62], [-8.72, 3.36, 13.62], [-7.27, 4.19, 14.91], [-8.72, 1.68, 14.91], [-7.27, 0.84, 16.2], [-8.72, 3.36, 16.2], [-8.72, 0.0, 17.53], [-7.27, 2.52, 17.53], [-7.27, 4.19, 18.87], [-8.72, 1.68, 18.87], [-7.27, 0.84, 20.16], [-8.72, 3.36, 20.16], [-7.27, 4.19, 21.45], [-8.72, 1.68, 21.45], [-8.72, 0.0, 22.79], [-7.27, 2.52, 22.79], [-7.27, 0.84, 24.12], [-8.72, 3.36, 24.12], [-7.27, 4.19, 25.41], [-8.72, 1.68, 25.41], [-7.27, 0.84, 26.7], [-8.72, 3.36, 26.7], [-8.72, 0.0, 28.04], [-7.26, 2.51, 28.05], [-7.25, 4.2, 29.34], [-8.71, 1.66, 29.36], [-7.27, 0.81, 30.66], [-8.71, 3.36, 30.61], [-7.28, 4.17, 31.84], [-8.69, 1.69, 31.89], [-7.27, 2.54, 33.13], [-5.81, 0.04, 7.22], [-4.36, 4.21, 8.39], [-5.81, 1.66, 8.46], [-4.36, 0.85, 9.7], [-5.81, 3.34, 9.63], [-4.36, 4.18, 10.94], [-5.81, 1.69, 10.98], [-5.81, 5.03, 12.27], [-4.36, 2.52, 12.28], [-4.36, 0.84, 13.62], [-5.81, 3.36, 13.62], [-4.36, 4.19, 14.91], [-5.81, 1.68, 14.91], [-4.36, 0.84, 16.2], [-5.81, 3.36, 16.2], [-5.81, 0.0, 17.53], [-4.36, 2.52, 17.53], [-4.36, 4.19, 18.87], [-5.81, 1.68, 18.87], [-4.36, 0.84, 20.16], [-5.81, 3.36, 20.16], [-4.36, 4.19, 21.45], [-5.81, 1.68, 21.45], [-5.81, 0.0, 22.79], [-4.36, 2.52, 22.79], [-4.36, 0.84, 24.12], [-5.81, 3.36, 24.12], [-4.36, 4.19, 25.41], [-5.81, 1.68, 25.41], [-4.36, 0.84, 26.7], [-5.81, 3.36, 26.7], [-5.8, 0.0, 28.05], [-4.35, 2.51, 28.07], [-4.35, 4.2, 29.41], [-5.8, 1.67, 29.38], [-4.36, 0.82, 30.7], [-5.82, 3.37, 30.65], [-4.37, 4.22, 32.03], [-5.87, 1.68, 31.88], [-4.43, 2.4, 32.98], [-2.9, 0.04, 7.22], [-1.45, 4.21, 8.39], [-2.9, 1.66, 8.46], [-1.45, 0.85, 9.7], [-2.91, 3.34, 9.63], [-1.45, 4.18, 10.94], [-2.91, 1.69, 10.98], [-2.9, 5.03, 12.27], [-1.45, 2.52, 12.28], [-1.45, 0.84, 13.62], [-2.91, 3.36, 13.62], [-1.45, 4.19, 14.91], [-2.91, 1.68, 14.91], [-1.45, 0.84, 16.2], [-2.91, 3.36, 16.2], [-2.91, 0.0, 17.53], [-1.45, 2.52, 17.53], [-1.45, 4.19, 18.87], [-2.91, 1.68, 18.87], [-1.45, 0.84, 20.16], [-2.91, 3.36, 20.16], [-1.45, 4.19, 21.45], [-2.91, 1.68, 21.45], [-2.91, 0.0, 22.79], [-1.45, 2.52, 22.79], [-1.45, 0.84, 24.12], [-2.91, 3.36, 24.12], [-1.45, 4.19, 25.41], [-2.91, 1.68, 25.41], [-1.45, 0.84, 26.7], [-2.91, 3.36, 26.7], [-2.9, 0.0, 28.07], [-1.45, 2.51, 28.08], [-1.45, 4.2, 29.38], [-2.9, 1.67, 29.4], [-1.45, 0.82, 30.72], [-2.89, 3.37, 30.68], [-1.44, 4.17, 31.89], [-2.87, 1.69, 31.93], [-1.46, 2.58, 33.23], [-14.53, 0.04, 7.22], [-13.08, 4.21, 8.39], [-14.53, 1.66, 8.46], [-13.08, 0.85, 9.7], [-14.53, 3.34, 9.63], [-13.08, 4.18, 10.94], [-14.53, 1.69, 10.98], [-14.53, 5.03, 12.27], [-13.08, 2.52, 12.28], [-13.08, 0.84, 13.62], [0.0, 3.36, 13.62], [-13.08, 4.19, 14.91], [-14.53, 1.68, 14.91], [-13.08, 0.84, 16.2], [0.0, 3.36, 16.2], [0.0, 0.0, 17.53], [-13.08, 2.52, 17.53], [-13.08, 4.19, 18.87], [-14.53, 1.68, 18.87], [-13.08, 0.84, 20.16], [0.0, 3.36, 20.16], [-13.08, 4.19, 21.45], [-14.53, 1.68, 21.45], [0.0, 0.0, 22.79], [-13.08, 2.52, 22.79], [-13.08, 0.84, 24.12], [0.0, 3.36, 24.12], [-13.08, 4.19, 25.41], [-14.53, 1.68, 25.41], [-13.08, 0.84, 26.7], [0.0, 3.36, 26.7], [-0.0, 0.0, 28.07], [-13.08, 2.51, 28.07], [-13.08, 4.2, 29.38], [-0.0, 1.67, 29.41], [-13.07, 0.82, 30.7], [0.01, 3.36, 30.68], [-13.02, 4.18, 31.93], [-0.01, 1.7, 31.95], [-13.06, 2.44, 33.1], [-1.36, 0.86, 46.58], [-2.11, 3.38, 46.52], [-6.16, 1.02, 46.31], [-14.17, 3.45, 45.65], [-4.1, 2.19, 45.2], [-4.74, 4.66, 45.06], [-1.69, 2.15, 44.52], [-2.38, 4.72, 44.15], [-14.13, 0.95, 43.71], [-0.31, 3.57, 43.25], [-4.47, 1.0, 43.01], [-5.16, 3.47, 42.61], [-2.4, 2.19, 42.08], [-3.1, 4.62, 41.69], [-14.5, 2.1, 41.43], [-0.68, 4.7, 41.01], [-5.16, 0.96, 40.53], [-5.87, 3.55, 40.11], [-2.72, 1.03, 39.85], [-3.43, 3.46, 39.42], [-0.66, 2.2, 38.93], [-1.35, 4.67, 38.55], [-5.5, 2.1, 38.27], [-6.2, 4.69, 37.8], [-3.44, 0.9, 37.43], [-4.13, 3.53, 36.93], [-1.09, 0.97, 36.5], [-1.67, 3.43, 36.4], [-6.08, 2.12, 35.83], [-14.24, 4.59, 35.19], [-3.48, 2.06, 35.2], [-4.43, 4.67, 34.62], [-8.63, 0.86, 46.58], [-9.37, 3.38, 46.52], [-13.43, 1.02, 46.31], [-6.91, 3.45, 45.65], [-11.37, 2.19, 45.2], [-12.01, 4.66, 45.06], [-8.96, 2.15, 44.52], [-9.65, 4.72, 44.15], [-6.86, 0.95, 43.71], [-7.57, 3.57, 43.25], [-11.73, 1.0, 43.01], [-12.43, 3.47, 42.61], [-9.67, 2.19, 42.08], [-10.37, 4.62, 41.69], [-7.23, 2.1, 41.43], [-7.95, 4.7, 41.01], [-12.42, 0.96, 40.53], [-13.13, 3.55, 40.12], [-9.98, 1.02, 39.83], [-10.68, 3.47, 39.41], [-7.93, 2.19, 38.9], [-8.61, 4.66, 38.5], [-12.75, 2.11, 38.29], [-13.48, 4.71, 37.82], [-10.68, 0.94, 37.37], [-11.41, 3.58, 36.94], [-8.28, 0.95, 36.44], [-8.95, 3.41, 36.3], [-13.51, 2.19, 35.93], [-6.87, 4.54, 35.17], [-11.07, 2.13, 35.17], [-11.84, 4.72, 34.64]], "largest_force_eV_per_A": 0.033}, "notes_on_the_results": {"warnings": ["Alone, the slab of MgMoN₂ has states deep in its gap, as a face that isn't fully reconstructed does. Its bare levels, the dipole and the work may therefore be far from a real surface's, and so may the line-up where the crystals hardly bond.", "The Fermi level has reached r²SCAN's own valence band, whose carriers hold it back, so the barriers are less sure. The edges are read just behind the relaxed atoms.", "A negative barrier's size isn't reliable, since the edges were corrected after the charge had settled, and the k-mesh misses the band's extremum. It means that there is little or no barrier, and that the other is about the gap."]}, "run_times": ["structure search with the learned potential PET-MAD and D3 (264 atoms): 353 s on 16 vCPUs (AMD EPYC).", "r²SCAN+rVV10 potentials and edges of a bulk crystal in our DFT code (8 atoms): 4 s on 16 vCPUs (AMD EPYC).", "HSE06 band edges of a bulk crystal in our DFT code (8 atoms): 5 s on 16 vCPUs (AMD EPYC).", "r²SCAN+rVV10 relaxation of a slab in our DFT code, 5 runs (64 to 264 atoms): 153 to 1,853 s each on 16 vCPUs (Intel Xeon).", "r²SCAN+rVV10 single point of a slab in our DFT code, 5 runs (64 to 264 atoms): 56 to 1,253 s each on 16 vCPUs (AMD EPYC, Intel Xeon)."]}